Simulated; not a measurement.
{"formula": "Sr2ZnIn8", "space_group": "P4/mmm", "property": "plasma frequency and Fermi velocity", "method": {"name": "r²SCAN", "program": "The DFT code and BoltzTraP2 26.3.1", "known_error": "In our tests on 28 metals, its plasma frequencies missed the measured ones by 13% in the median and were mostly too high, most of all in the magnets Fe and FeSn, at 1.7 and 2.6 times the measured."}, "notes": ["BoltzTraP2 interpolated the bands from 1155 irreducible k-points. The sums over the Fermi surface are at 300 K, without spin–orbit coupling. The plasma frequency is Drude's, unscreened. All electrons are taken to have one mean free path λ, which isn't calculated. Correlations that make electrons heavier are left out."], "structure": {"cell": {"a": 4.901, "c": 12.328}, "sites": [["Sr", "2g", 0, 0, 0.3091], ["Zn", "1a", 0, 0, 0], ["In", "2e", 0, 0.5, 0.5], ["In", "2h", 0.5, 0.5, 0.2941], ["In", "4i", 0, 0.5, 0.1233]], "relaxed_in": "r²SCAN", "starting_structure": "a guess, made by putting other elements into a known structure and scaling its cell"}, "values": {"plasma_frequency_eV": 5.3, "rms_fermi_velocity_1e5_m_per_s": 8.38, "resistivity_times_mean_free_path_1e-16_ohm_m2": 15.7, "lowest_plasma_frequency_eV": 4.74, "highest_plasma_frequency_eV": 5.56, "resistivity_times_mean_free_path_along_best_axis_1e-16_ohm_m2": 15.1, "resistivity_times_mean_free_path_along_worst_axis_1e-16_ohm_m2": 17.1}, "ground_state": {"method": "r²SCAN", "program": "dft", "energy_above_hull_meV_per_atom": 92, "magnetic_order": "none"}, "notes_on_the_results": {"notes": ["The plasma frequency is 5.56 eV in the ab plane and 4.74 along c, with a root mean square of 5.30. On their own k-mesh, these sums have 0.41 states per eV and atom at the Fermi level.", "The resistivity times λ is 15.1 × 10⁻¹⁶ Ω m² in the ab plane and 17.1 along c, with a harmonic mean of 15.7."]}, "run_times": {"this_property": ["r²SCAN single point with band energies (11 atoms, 144 k-points, bands at 40 k-points): 19 s on 4 vCPUs (Intel Xeon).", "r²SCAN single point with band energies, 8 runs (11 atoms, 144 k-points): from 13 s (bands at 84 k-points) to 82 s (bands at 320 k-points) on 16 vCPUs (Intel Xeon), summing to 5.8 min.", "BoltzTraP2, band interpolation and Boltzmann transport, 5 runs (11 atoms): from 6 s (6 bands, 40 irreducible k-points) to 15 s (7 bands, 1,155 irreducible k-points) on 4 vCPUs (AMD EPYC), summing to 42 s.", "Together these used 97 vCPU-minutes."]}}